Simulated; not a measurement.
{"series": "Wet etching by OH⁻, with 4 further water molecules: MO₂(OH)–OMO₂OH", "what_changes": "the element M", "about": "These values are gathered from the members' own records, and the series may have further members that aren't given here. A pair of members is compared in the methods that have both. The methods disagree on it if two put it in opposite orders, each by more than any stated margin, and it's otherwise too close to tell if one is within that margin. Signs are counted likewise. A percentage is null where the mean size is within the margin. Agreement between methods doesn't show that they're right.", "quantities": [{"quantity": "the free-energy barrier at 25 °C, in kJ/mol, as the largest rise from the separate reactants, their complex or an intermediate", "methods_and_checks": ["Each cluster is a free molecule, whose name gives the bond that breaks after a dash, or as atoms 1 and 2 of its SMILES, and one step's rate isn't a film's etch rate. The functionals' values are def2-TZVPD single points by PySCF 2.15.1, in SMD water unless another continuum is named, on B3LYP-D4's structures, which a learned potential proposed, and with B3LYP-D4's vibrations. Any CCSD(T) is Psi4 1.11's DLPNO, with MP2's correction to the basis limit and ωB97M-V's solvation. The separate reactants are the cluster alone, and the etchant with its waters, each at 1 mol/L but for water, which is pure. Every method's barrier is along the path whose top is the lowest found by ωB97M-V, though it may start from a minimum beside that path, and every method's highest free energy is on that same path, which needn't be the lowest by the other methods. These calculations missed their check against measurements. ωB97M-V's barriers are 13 kJ/mol (17%) off on average for molecules in water, and order 49 of 53 clearly different pairs rightly, but its differences are about as far off as the measured ones are large. Against films' etch rates it's 27 kJ/mol (30%) off for Si, Ge and their compounds, and 44 (54%) too low for metals' oxides. It orders only 24 of 35 clear pairs of films rightly, and wrongly makes nitride faster than silica in dilute HF, and Ge slower than Si in H₂O₂.", "A metal starts with at most four neighbours here, fewer than it has in many solids, and so may react far more easily than its film. Its levels include its uptake of water, which is taken to be fast, so they aren't like for like with a nonmetal's. It can take up only the case's own few waters, which it shares with any second metal, so it may still have too few.", "Water's own path also runs in such a bath, so a barrier above water's doesn't mean that this etchant slows the step."], "members": [{"member": "MoO₂(OH)–OMoO₂OH", "note": "Hydrolysis.", "ωB97M-V": 38.1, "PBE0-D3(BJ)": 57.8, "r²SCAN-D4": 48.8, "LC-ωPBE-D3(BJ)": 43.0, "ωB97M-V in C-PCM": 22.8}, {"member": "WO₂(OH)–OWO₂OH", "note": "Hydrolysis.", "ωB97M-V": 40.4, "PBE0-D3(BJ)": 48.5, "r²SCAN-D4": 42.5, "LC-ωPBE-D3(BJ)": 45.0, "ωB97M-V in C-PCM": 34.4}], "agreement": {"margin": 4.0, "all methods": {"on_each_member's_sign": {"agree": 2, "disagree": 0}, "on_each_pair's_order": {"agree": 0, "disagree": 1}}, "PBE0-D3(BJ) against ωB97M-V": {"on_each_member's_sign": {"agree": 2, "disagree": 0}, "on_each_pair's_order": {"agree": 0, "disagree": 0, "too_close_to_tell": 1}, "mean_difference": 13.9, "mean_absolute_difference_as_percent_of_the_mean_size": 35.4, "mean_absolute_difference_in_changes_between_members_as_percent_of_their_mean_size": null}, "r²SCAN-D4 against ωB97M-V": {"on_each_member's_sign": {"agree": 2, "disagree": 0}, "on_each_pair's_order": {"agree": 0, "disagree": 0, "too_close_to_tell": 1}, "mean_difference": 6.4, "mean_absolute_difference_as_percent_of_the_mean_size": 16.3, "mean_absolute_difference_in_changes_between_members_as_percent_of_their_mean_size": null}, "LC-ωPBE-D3(BJ) against ωB97M-V": {"on_each_member's_sign": {"agree": 2, "disagree": 0}, "on_each_pair's_order": {"agree": 0, "disagree": 0, "too_close_to_tell": 1}, "mean_difference": 4.75, "mean_absolute_difference_as_percent_of_the_mean_size": 12.1, "mean_absolute_difference_in_changes_between_members_as_percent_of_their_mean_size": null}, "ωB97M-V in C-PCM against ωB97M-V": {"on_each_member's_sign": {"agree": 2, "disagree": 0}, "on_each_pair's_order": {"agree": 0, "disagree": 0, "too_close_to_tell": 1}, "mean_difference": -10.7, "mean_absolute_difference_as_percent_of_the_mean_size": 27.1, "mean_absolute_difference_in_changes_between_members_as_percent_of_their_mean_size": null}}}, {"quantity": "the path's highest free energy above the separate reactants at 25 °C, in kJ/mol", "methods_and_checks": ["Each cluster is a free molecule, whose name gives the bond that breaks after a dash, or as atoms 1 and 2 of its SMILES, and one step's rate isn't a film's etch rate. The functionals' values are def2-TZVPD single points by PySCF 2.15.1, in SMD water unless another continuum is named, on B3LYP-D4's structures, which a learned potential proposed, and with B3LYP-D4's vibrations. Any CCSD(T) is Psi4 1.11's DLPNO, with MP2's correction to the basis limit and ωB97M-V's solvation. The separate reactants are the cluster alone, and the etchant with its waters, each at 1 mol/L but for water, which is pure. Every method's barrier is along the path whose top is the lowest found by ωB97M-V, though it may start from a minimum beside that path, and every method's highest free energy is on that same path, which needn't be the lowest by the other methods. These calculations missed their check against measurements. ωB97M-V's barriers are 13 kJ/mol (17%) off on average for molecules in water, and order 49 of 53 clearly different pairs rightly, but its differences are about as far off as the measured ones are large. Against films' etch rates it's 27 kJ/mol (30%) off for Si, Ge and their compounds, and 44 (54%) too low for metals' oxides. It orders only 24 of 35 clear pairs of films rightly, and wrongly makes nitride faster than silica in dilute HF, and Ge slower than Si in H₂O₂.", "A metal starts with at most four neighbours here, fewer than it has in many solids, and so may react far more easily than its film. Its levels include its uptake of water, which is taken to be fast, so they aren't like for like with a nonmetal's. It can take up only the case's own few waters, which it shares with any second metal, so it may still have too few.", "Water's own path also runs in such a bath, so a barrier above water's doesn't mean that this etchant slows the step."], "members": [{"member": "MoO₂(OH)–OMoO₂OH", "ωB97M-V": -49.3, "PBE0-D3(BJ)": -52.3, "r²SCAN-D4": -62.9, "LC-ωPBE-D3(BJ)": -44.6, "ωB97M-V in C-PCM": -87.9}, {"member": "WO₂(OH)–OWO₂OH", "ωB97M-V": -80.7, "PBE0-D3(BJ)": -68.9, "r²SCAN-D4": -83.6, "LC-ωPBE-D3(BJ)": -76.0, "ωB97M-V in C-PCM": -132.9}], "agreement": {"margin": 4.0, "all methods": {"on_each_member's_sign": {"agree": 2, "disagree": 0}, "on_each_pair's_order": {"agree": 1, "disagree": 0}}, "PBE0-D3(BJ) against ωB97M-V": {"on_each_member's_sign": {"agree": 2, "disagree": 0}, "on_each_pair's_order": {"agree": 1, "disagree": 0}, "mean_difference": 4.4, "mean_absolute_difference_as_percent_of_the_mean_size": 11.4, "mean_absolute_difference_in_changes_between_members_as_percent_of_their_mean_size": 47.1}, "r²SCAN-D4 against ωB97M-V": {"on_each_member's_sign": {"agree": 2, "disagree": 0}, "on_each_pair's_order": {"agree": 1, "disagree": 0}, "mean_difference": -8.25, "mean_absolute_difference_as_percent_of_the_mean_size": 12.7, "mean_absolute_difference_in_changes_between_members_as_percent_of_their_mean_size": 34.1}, "LC-ωPBE-D3(BJ) against ωB97M-V": {"on_each_member's_sign": {"agree": 2, "disagree": 0}, "on_each_pair's_order": {"agree": 1, "disagree": 0}, "mean_difference": 4.7, "mean_absolute_difference_as_percent_of_the_mean_size": 7.2, "mean_absolute_difference_in_changes_between_members_as_percent_of_their_mean_size": 0.0}, "ωB97M-V in C-PCM against ωB97M-V": {"on_each_member's_sign": {"agree": 2, "disagree": 0}, "on_each_pair's_order": {"agree": 1, "disagree": 0}, "mean_difference": -45.4, "mean_absolute_difference_as_percent_of_the_mean_size": 69.8, "mean_absolute_difference_in_changes_between_members_as_percent_of_their_mean_size": 43.3}}}]}